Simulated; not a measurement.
{"formula": "Y4AlAt5", "space_group": "C2/m", "property": "plasma frequency and Fermi velocity", "method": {"name": "r²SCAN+rVV10", "program": "The DFT code and BoltzTraP2 26.3.1", "known_error": "In our tests on 28 metals, its plasma frequencies missed the measured ones by 13% in the median and were mostly too high, most of all in the magnets Fe and FeSn, at 1.7 and 2.6 times the measured."}, "notes": ["BoltzTraP2 interpolated the bands from 457 irreducible k-points. The sums over the Fermi surface are at 300 K, without spin–orbit coupling. The plasma frequency is Drude's, unscreened. All electrons are taken to have one mean free path λ, which isn't calculated. Correlations that make electrons heavier are left out.", "The remaining notes are on the crystal's structure and ground state.", "Nearly all the compounds of At from which the hull is built are copies of like elements' compounds, so a missing competing phase is likelier than usual.", "Spin–orbit coupling, left out unless a result names it, is strong in At. In our r²SCAN tests it raised four astatides' formation energies by 0.2 eV per At atom, lowered KAtF₄'s by as much, and narrowed the astatides' gaps by up to 0.9 eV."], "values": {"plasma_frequency_eV": 1.9, "rms_fermi_velocity_1e5_m_per_s": 3.51, "resistivity_times_mean_free_path_1e-16_ohm_m2": 50.3, "lowest_plasma_frequency_eV": 0.74, "highest_plasma_frequency_eV": 3.07, "resistivity_times_mean_free_path_along_best_axis_1e-16_ohm_m2": 19.7, "resistivity_times_mean_free_path_along_worst_axis_1e-16_ohm_m2": 305}, "structure": {"cell": {"a": 19.488, "b": 4.276, "c": 8.928, "beta": 102.93}, "sites": [["Y", "4i", 0.1466, 0, 0.0746], ["Y", "4i", 0.4988, 0, 0.7859], ["Al", "2a", 0, 0, 0], ["At", "2c", 0, 0, 0.5], ["At", "4i", 0.3298, 0, 0.6538], ["At", "4i", 0.3268, 0, 0.1776]], "relaxed_in": "r²SCAN+rVV10", "starting_structure": "a guess, made by putting other elements into another crystal's structure, with its cell estimated from like compounds, by learned potentials and a fit to DFT's volumes"}, "ground_state": {"method": "r²SCAN+rVV10", "program": "dft", "energy_above_hull_meV_per_atom": 15, "magnetic_order": "none"}, "notes_on_the_results": {"notes": ["The plasma frequency is 3.07 eV along b, 0.93 at 4° from [10−1] and 0.74 at 26° from the normal to the ab plane, with a root mean square of 1.90. On their own k-mesh, these sums have 0.41 states per eV and atom at the Fermi level.", "The resistivity times λ is 19.7 × 10⁻¹⁶ Ω m² along b, 178 at 19° from a and 305 at 19° from the normal to the ab plane, with a harmonic mean of 50.3."]}, "run_times": {"this_property": ["r²SCAN+rVV10 single point with band energies, 5 runs (10 atoms, 144 k-points): from 48 s (bands at 69 k-points) to 1.8 min (bands at 320 k-points) on 16 vCPUs (Intel Xeon), summing to 6.9 min.", "BoltzTraP2, band interpolation and Boltzmann transport, 3 runs (10 atoms, 4 bands): from 2 s (69 irreducible k-points) to 2 s (457 irreducible k-points) on 4 vCPUs (AMD EPYC), summing to 6 s.", "Together these used 1.8 vCPU-hours."]}}